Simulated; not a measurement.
{"formula": "CaCu4In8", "space_group": "I4/mmm", "property": "Bader charges", "method": {"name": "r²SCAN, with Bader's analysis of the density", "program": "our DFT code", "known_error": "In our tests on over 100 crystals, our DFT code's and VASP's mean charges of an element differed by 0.01 e in the median, and by about 0.3 e at most, in perchlorates, where our DFT code's match a calculation with all the electrons."}, "notes": ["A Bader charge is not an oxidation state: in a salt it's usually smaller, and in an alloy it also counts how the atoms share the space.", "Our own script averages the atoms' charges, and gives any maximum of the density on a bond between two like atoms of a non-metal or metalloid to those atoms.", "Electrons between the atoms, as in an electride, count as an atom's unless the density has a maximum there."], "values": {"mean_charges_e": {"Ca": 1.35, "Cu": -0.24, "In": -0.05}, "mean_basin_volumes_Å3": {"Ca": 15.1, "Cu": 16.0, "In": 22.7}}, "structure": {"cell": {"a": 9.611, "c": 5.648}, "sites": [["Ca", "2a", 0, 0, 0], ["Cu", "8f", 0.25, 0.25, 0.25], ["In", "8i", 0.3377, 0, 0], ["In", "8j", 0.2809, 0.5, 0]], "relaxed_in": "r²SCAN", "starting_structure": "a guess, made by putting other elements into another crystal's structure, and relaxing or resizing it with learned potentials"}, "ground_state": {"method": "r²SCAN", "program": "our DFT code", "energy_above_hull_meV_per_atom": 98, "magnetic_order": "none"}, "run_times": {"this_property": ["Our DFT code, r²SCAN single point with Bader charges (13 atoms, 360 k-points): 92 s on 4 vCPUs (Intel Xeon)."]}}